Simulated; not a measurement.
{"formula": "Zr5Si3P", "space_group": "P6_3/mcm", "property": "orbital make-up of the electronic states", "method": {"name": "r²SCAN, with Löwdin's projections of the states", "program": "our DFT code", "known_error": "In our tests on 61 crystals, our DFT code and VASP agreed within 0.05 eV on a centre and 1 point on a share nine times in ten, but another choice of orbitals often changes a share by 10 to 60% of itself, and typically moves a centre by 0.1 eV, or by 0.3 for an early metal's d and 0.7 for a metal's p."}, "notes": ["Our DFT code projects the states on free atoms' orbitals, made orthogonal by Löwdin's method, and our own script averages over energy, so counts and shares are approximate.", "A shell's centre is the mean energy of the middle 80% of its filled states, over all its element's atoms, and its marks are the means around their 10% and 90% points. Its count includes its share of the bonds, so a formally empty shell has one too.", "Energies are from the Fermi level, and states are counted down to −17 eV. A shell may have gaps between its marks, so its centre is a mean and needn't be a level. Weight in a distant band can pull a mark far out, and the centre too.", "Densities of states are of both spins, and are converged to about 5%, except beside narrow peaks and in dips. Those at the Fermi level are averaged over about 0.1 eV, so beside a steep edge they take in its tail.", "The rest of the states lies in shells that aren't named, such as most elements' outer s, or in no orbital, as between the atoms. Most metals' empty p shells aren't projected on, so their neighbours' counts and shares take in part of that weight."], "values": {"filled_shells": {"Zr 4d": {"electrons_per_atom": 3.2, "centre_eV": -2.19, "lower_mark_eV": -6.3, "upper_mark_eV": -0.4}, "Si 3p": {"electrons_per_atom": 3.0, "centre_eV": -2.62, "lower_mark_eV": -4.6, "upper_mark_eV": -1.2}, "P 3p": {"electrons_per_atom": 3.5, "centre_eV": -4.09, "lower_mark_eV": -6.1, "upper_mark_eV": -1.6}}, "states_at_the_fermi_level_per_eV_per_atom": 0.38, "mean_states_per_eV_per_atom_in_ranges_from_the_fermi_level": {"−1.5 to 0 eV": 0.66, "−0.3 to 0 eV": 0.45, "0 to 0.3 eV": 0.34, "0 to 1.5 eV": 0.43}, "shares_at_the_fermi_level_percent": {"Zr 4d": 81, "Si 3p": 8, "P 3p": 5, "the rest": 6}, "states_at_the_fermi_level_per_eV_per_atom_of_its_element": {"Zr 4d": 0.56, "Si 3p": 0.093, "P 3p": 0.18}}, "structure": {"cell": {"a": 8.152, "c": 5.722}, "sites": [["Zr", "4d", "1/3", "2/3", 0], ["Zr", "6g", 0.2623, 0, 0.25], ["Si", "6g", 0.6017, 0, 0.25], ["P", "2b", 0, 0, 0]], "relaxed_in": "r²SCAN", "starting_structure": "a guess, made by putting other elements into another crystal's structure, and relaxing or resizing it with learned potentials"}, "ground_state": {"method": "r²SCAN", "program": "our DFT code", "energy_above_hull_meV_per_atom": 56, "magnetic_order": "none"}, "notes_on_the_results": {"notes": ["Within 1.5 eV of the Fermi level the density of states, per eV and atom and averaged over about 0.1 eV, is highest (0.82) at −0.70 eV. Within 1.5 eV of the Fermi level it is lowest (0.30) at +0.40 eV."]}, "run_times": {"this_property": ["Our DFT code, r²SCAN single point with density of states (18 atoms, 150 k-points, 1,200-point k-mesh for the density of states): 26 s on 16 vCPUs (AMD EPYC)."]}}